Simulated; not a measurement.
{"formula": "Ti6Si2S", "space_group": "P-62m", "property": "orbital make-up of the electronic states", "method": {"name": "r²SCAN, with Löwdin's projections of the states", "program": "our DFT code", "known_error": "In our tests on 61 crystals, our DFT code and VASP agreed within 0.05 eV on a centre and 1 point on a share nine times in ten, but another choice of orbitals often changes a share by 10 to 60% of itself, and typically moves a centre by 0.1 eV, or by 0.3 for an early metal's d and 0.7 for a metal's p."}, "notes": ["Our DFT code projects the states on free atoms' orbitals, made orthogonal by Löwdin's method, and our own script averages over energy, so counts and shares are approximate.", "A shell's centre is the mean energy of the middle 80% of its filled states, over all its element's atoms, and its marks are the means around their 10% and 90% points. Its count includes its share of the bonds, so a formally empty shell has one too.", "Energies are from the Fermi level, and states are counted down to −17 eV. A shell may have gaps between its marks, so its centre is a mean and needn't be a level. Weight in a distant band can pull a mark far out, and the centre too.", "Densities of states are of both spins, and are converged to about 5%, except beside narrow peaks and in dips. Those at the Fermi level are averaged over about 0.1 eV, so beside a steep edge they take in its tail.", "The rest of the states lies in shells that aren't named, such as most elements' outer s, or in no orbital, as between the atoms. Most metals' empty p shells aren't projected on, so their neighbours' counts and shares take in part of that weight."], "values": {"filled_shells": {"Ti 3d": {"electrons_per_atom": 3.0, "centre_eV": -1.81, "lower_mark_eV": -5.5, "upper_mark_eV": -0.6}, "Si 3p": {"electrons_per_atom": 3.2, "centre_eV": -3.25, "lower_mark_eV": -4.8, "upper_mark_eV": -1.7}, "S 3p": {"electrons_per_atom": 4.5, "centre_eV": -6.66, "lower_mark_eV": -7.4, "upper_mark_eV": -5.1}}, "states_at_the_fermi_level_per_eV_per_atom": 0.65, "mean_states_per_eV_per_atom_in_ranges_from_the_fermi_level": {"−1.5 to 0 eV": 0.85, "−0.3 to 0 eV": 0.39, "0 to 0.3 eV": 1.23, "0 to 1.5 eV": 0.84}, "shares_at_the_fermi_level_percent": {"Ti 3d": 88, "Si 3p": 4, "S 3p": 1, "the rest": 7}, "states_at_the_fermi_level_per_eV_per_atom_of_its_element": {"Ti 3d": 0.85, "Si 3p": 0.13, "S 3p": 0.051}}, "structure": {"cell": {"a": 6.749, "c": 3.439}, "sites": [["Ti", "3f", 0.2532, 0, 0], ["Ti", "3g", 0.5993, 0, 0.5], ["Si", "2c", "1/3", "2/3", 0], ["S", "1b", 0, 0, 0.5]], "relaxed_in": "r²SCAN", "starting_structure": "a guess, made by putting other elements into another crystal's structure, and relaxing or resizing it with learned potentials"}, "ground_state": {"method": "r²SCAN", "program": "our DFT code", "energy_above_hull_meV_per_atom": 2, "magnetic_order": "none"}, "notes_on_the_results": {"notes": ["Within 1.5 eV of the Fermi level the density of states, per eV and atom and averaged over about 0.1 eV, is highest (1.66) at −1.40 eV. It stays above half of that from −1.68 to −0.78 eV, which reaches beyond those 1.5 eV. Within 1.5 eV of the Fermi level it is lowest (0.34) at −0.30 eV."]}, "run_times": {"this_property": ["Our DFT code, r²SCAN single point with density of states (9 atoms, 360 k-points, 2,299-point k-mesh for the density of states): 52 s on 4 vCPUs (AMD EPYC)."]}}